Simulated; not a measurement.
{"formula": "FrRb2PdF5", "space_group": "P4/mbm", "property": "orbital make-up of the electronic states", "method": {"name": "r²SCAN, with Löwdin's projections of the states", "program": "our DFT code", "known_error": "In our tests on 61 crystals, our DFT code and VASP agreed within 0.05 eV on a centre and 1 point on a share nine times in ten, but another choice of orbitals often changes a share by 10 to 60% of itself, and typically moves a centre by 0.1 eV, or by 0.3 for an early metal's d and 0.7 for a metal's p."}, "notes": ["Our DFT code projects the states on free atoms' orbitals, made orthogonal by Löwdin's method, and our own script averages over energy, so counts and shares are approximate.", "A shell's centre is the mean energy of the middle 80% of its filled states, over all its element's atoms, and its marks are the means around their 10% and 90% points. Its count includes its share of the bonds, so a formally empty shell has one too.", "What a shell has below the lowest energy that is counted, as in the 2s bands of N, O and F, is left out, so its count can be short.", "Energies are from the valence-band top, and states are counted down to −12 eV, or −17 for Rb 4p. A shell may have gaps between its marks, so its centre is a mean and needn't be a level. Weight in a distant band can pull a mark far out, and the centre too.", "The shares of the highest filled and the lowest empty state are means over any states that are degenerate with them. Those within 0.3 eV can differ, since a flatter band nearby can outweigh that state.", "The rest of the states lies in shells that aren't named, such as most elements' outer s, or in no orbital, as between the atoms. Most metals' empty p shells aren't projected on, so their neighbours' counts and shares take in part of that weight.", "These states are calculated without spin–orbit coupling, which would split Rb 4p.", "The remaining notes are on the crystal's structure and ground state.", "Nearly all the compounds of Fr from which the hull is built are copies of like elements' compounds, so a missing competing phase is likelier than usual.", "In our tests on compounds of Rh, Ir, Pd, Pt or Au with oxygen or a halogen, the gap in r²SCAN was typically 30 to 50% narrower than HSE06's, which may itself be too wide.", "With spin–orbit coupling a gap in r²SCAN is usually too narrow, so it needn't be nearer the real one than the gap without."], "structure": {"cell": {"a": 7.619, "c": 6.402}, "sites": [["Fr", "2a", 0, 0, 0], ["Rb", "4h", 0.176, 0.676, 0.5], ["Pd", "2d", 0, 0.5, 0], ["F", "2b", 0, 0, 0.5], ["F", "8k", 0.3717, 0.8717, 0.2181]], "relaxed_in": "r²SCAN", "starting_structure": "a guess, made by putting other elements into another crystal's structure, with its cell estimated from like compounds, by learned potentials and a fit to DFT's volumes"}, "values": {"filled_shells": {"Rb 4p": {"electrons_per_atom": 6.0, "centre_eV": -8.41, "lower_mark_eV": -8.7, "upper_mark_eV": -7.9}, "Pd 4d": {"electrons_per_atom": 8.4, "centre_eV": -1.09, "lower_mark_eV": -4.9, "upper_mark_eV": 0.0}, "F 2p": {"electrons_per_atom": 5.7, "centre_eV": -2.72, "lower_mark_eV": -4.8, "upper_mark_eV": -0.5}}, "shares_within_0.3_eV_of_the_valence_band_top_percent": {"Pd 4d": 72, "F 2p": 23, "the rest": 4}, "shares_within_0.3_eV_of_the_conduction_band_bottom_percent": {"Pd 4d": 60, "F 2p": 34, "the rest": 5}, "shares_of_the_highest_filled_state_percent": {"Pd 4d": 66, "F 2p": 30, "the rest": 3}, "shares_of_the_lowest_empty_state_percent": {"Pd 4d": 60, "F 2p": 34, "the rest": 6}}, "ground_state": {"method": "r²SCAN", "program": "our DFT code", "energy_above_hull_meV_per_atom": 0, "magnetic_order": "none"}, "notes_on_the_results": {"notes": ["The highest energy at which Rb 4p holds most of the states is −8.03 eV, and the next band begins 2.45 eV above that."]}, "run_times": {"this_property": ["Our DFT code, r²SCAN single point with density of states (18 atoms, 4×4×4 k-mesh, 576-point k-mesh for the density of states): 16 s on 16 vCPUs (AMD EPYC)."]}}